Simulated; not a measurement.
{"material": "P2₁/m ZrS₃(001) on I4₁/amd TiO₂(101)", "family": "junctions of semiconductors and insulators", "design": {"substrate": "TiO2 I4_1/amd", "film": "ZrS3", "fit": 1}, "method": "One abrupt interface between two stoichiometric slabs in vacuum, at 0 K, with the film strained to the substrate. Indices are on the axes of each space group's standard setting. Each crystal was relaxed beforehand in r²SCAN+rVV10 in VASP. The learned potential PET-MAD ranked its faces and endings, and with D3 chose the arrangement, and but for magnetic metals and some other magnets set the film's thinning and inner displacements and each slab's far face, which DFT holds as they are. r²SCAN+rVV10 in our DFT code (PAW, 480 eV, dipole correction) relaxed up to 6 Å on each side of the interface, and the same atoms of each slab alone, for up to three pairs of endings. The values are those of the pair with the highest work of separation less the cost of its two cuts, which is the potential's less what the bare slabs gain in DFT. Band edges are those of the unstrained bulk crystals in HSE06, plus any spin–orbit shift from r²SCAN in VASP, lined up by the atoms' potentials in each slab's middle, and followed to the interface along any field there.", "check_against_measurements": {"summary": "The valence offsets were compared with published measurements on 103 pairs, whatever face was measured, and the conduction offsets on 40, many of them derived from measured gaps. They were 0.91 and 0.93 eV off (root mean square). Half of the valence offsets were within 0.38 eV, but 19 missed by over 1 eV, and the worst by 3.9 eV. Sorted afterwards, those with a face that is said to be made neutral by a partly filled plane, or with a warning of a field, did no better than predicting no change, and those with a gap of over 6 eV were about 1.2 eV off. The work and the dipole are unchecked. About a fifth of the library was added after this comparison: most of its magnets, ordered alloys and semimetals, every crystal of over 24 atoms, and those with Pr, Nd or a noble gas.", "properties": {"valence offset": {"bar": "missed, with a mean error in a change of 0.92 eV, against a bar of 0.35 and 1.76 for predicting no change", "least_change_taken_as_resolved": "0.95 eV"}, "conduction offset": {"bar": "missed, with a mean error in a change of 0.70 eV, against a bar of 0.35 and 1.42 for predicting no change", "least_change_taken_as_resolved": "0.95 eV"}}}, "known_limit": "Our DFT code often warns that a k-mesh, which is shifted off Γ, lacks the crystal's symmetry. For 107 bulk crystals with that warning, the HSE06 gaps were within 0.1 eV of VASP's. Its effect on the slabs is untested.", "warnings": ["Nothing tests how far the two crystals would react in time, or whether this interface could be grown. Other faces, endings or oxygen contents can give very different values."], "substrate": {"formula": "TiO2", "space_group": "I4_1/amd", "lattice_lengths_A": [3.785, 3.785, 9.516], "face": "(101)", "cells_in_the_ending": 1, "outer_planes_before_relaxing": "O, TiO at 0.8 Å, TiO at 1.5 Å, O at 2.3 Å", "on_the_relaxed_bare_face": "each element's outermost atom lies at a depth of 0.0 Å for O and 0.8 Å for Ti", "hse06_gap_eV": 3.59, "r2scan_rvv10_gap_without_spin_orbit_coupling_eV": 2.48, "spin_orbit_coupling_included": false, "bare_ionisation_energy_eV": 8.53, "bare_electron_affinity_eV": 4.94}, "film": {"formula": "ZrS3", "space_group": "P2_1/m", "lattice_lengths_A": [5.143, 3.637, 9.022], "face": "(001)", "cells_in_the_ending": 1, "outer_planes_before_relaxing": "S₂, Zr at 1.6 Å, S at 2.5 Å", "on_the_relaxed_bare_face": "each element's outermost atom lies at a depth of 0.0 Å for S and 1.5 Å for Zr", "note": "The lattice lengths are the unstrained crystal's, and the bare levels the strained film's.", "hse06_gap_eV": 1.97, "r2scan_rvv10_gap_without_spin_orbit_coupling_eV": 1.43, "spin_orbit_coupling_included": true, "bare_ionisation_energy_eV": 6.7, "bare_electron_affinity_eV": 4.74}, "fit": "2 cells of ZrS₃(001) on 2 of TiO₂(101), with [010] along [010], in 38.8 Å² and 120 atoms; the film is strained by +4.1% and −0.4% in the plane and −1.4% along its normal", "values": {"valence_offset_eV": 1.45, "conduction_offset_eV": -0.18, "work_of_separation_J_per_m2": 0.28, "shortest_distance_across_A": 3.05, "interface_dipole_eV": -0.39, "alignment": "straddling (type I), with the lower conduction edge in ZrS₃ and the higher valence edge in ZrS₃"}, "standard_errors": {}, "definitions": {"valence_offset_eV": "The film's valence edge less the substrate's.", "conduction_offset_eV": "The film's conduction edge less the substrate's.", "work_of_separation_J_per_m2": "The energy to part the interface into two relaxed slabs, with the film still strained.", "shortest_distance_across_A": "The shortest distance between an atom of the substrate and one of the film.", "interface_dipole_eV": "How far joining raises the film's levels against the substrate's, from where a common vacuum level puts them."}, "search": ["the learned potential PET-MAD, with D3's dispersion, relaxed 32 placings, and has a work of separation of 0.31 J/m² for this one", "TiO₂ ends, before relaxing and in one cell of its face, in O, TiO at 0.8 Å, TiO at 1.5 Å, O at 2.3 Å", "ZrS₃ ends, before relaxing and in one cell of its face, in S₂, Zr at 1.6 Å, S at 2.5 Å"], "other_endings": [], "bonding": "shortest distance across 3.05 Å (S–O, the film's atom first); contacts within 1.17 times their covalent radii and 0.7 Å of both atoms' shortest: none", "structure": {"cell_A": [[3.785, 0.0, 0.0], [0.0, 10.242, 0.0], [0.0, 0.0, 60.48]], "symbols": "O Ti O O Ti O O Ti O O Ti O O Ti O O Ti O O Ti O O Ti O O Ti O O Ti O O Ti O O Ti O O Ti O O Ti O O Ti O O Ti O O Ti O O Ti O O Ti O O Ti O O Ti O O Ti O O Ti O O Ti O S S Zr S S Zr S S S S Zr S S Zr S S S S Zr S S Zr S S S S Zr S S Zr S S S S Zr S S Zr S S S S Zr S S Zr S S", "substrate_atoms": 72, "positions_from_the_learned_potential_A": [[3.78, 0.95, 7.33], [3.78, 2.56, 8.19], [1.89, 3.06, 7.96], [3.78, 4.52, 8.74], [1.88, 4.89, 8.75], [3.78, 1.63, 9.7], [1.89, 4.5, 10.79], [0.0, 1.14, 11.59], [1.89, 1.54, 11.72], [3.79, 3.02, 12.27], [1.89, 3.39, 12.42], [3.79, 0.11, 13.15], [1.89, 3.05, 14.32], [1.89, 4.9, 15.06], [1.89, 0.14, 15.2], [3.79, 1.62, 15.79], [1.89, 1.99, 15.93], [1.89, 3.83, 16.67], [1.89, 1.65, 17.84], [1.89, 3.5, 18.57], [3.79, 3.86, 18.72], [3.79, 0.22, 19.31], [1.89, 0.59, 19.45], [1.89, 2.43, 20.19], [1.89, 0.25, 21.36], [1.89, 2.1, 22.09], [3.78, 2.45, 22.21], [1.89, 3.94, 22.79], [3.78, 4.34, 22.91], [1.88, 0.98, 23.71], [3.76, 3.86, 24.81], [1.85, 0.61, 25.73], [3.76, 0.99, 25.77], [1.86, 2.44, 26.52], [3.75, 2.94, 26.33], [0.04, 4.57, 27.16], [1.89, 6.07, 7.33], [1.89, 7.68, 8.19], [3.78, 8.18, 7.96], [1.89, 9.64, 8.74], [3.78, 10.01, 8.75], [1.89, 6.75, 9.7], [3.78, 9.62, 10.79], [1.9, 6.26, 11.59], [0.0, 6.66, 11.72], [1.89, 8.14, 12.27], [3.79, 8.51, 12.42], [1.89, 5.23, 13.15], [3.79, 8.17, 14.32], [3.79, 10.02, 15.06], [3.79, 5.26, 15.2], [1.89, 6.74, 15.79], [3.79, 7.11, 15.93], [3.79, 8.95, 16.67], [3.79, 6.77, 17.84], [3.79, 8.62, 18.57], [1.89, 8.99, 18.72], [1.89, 5.34, 19.31], [3.79, 5.71, 19.45], [3.79, 7.55, 20.19], [3.79, 5.38, 21.36], [3.79, 7.22, 22.09], [1.9, 7.58, 22.21], [0.0, 9.06, 22.8], [1.9, 9.46, 22.91], [0.02, 6.1, 23.71], [1.91, 8.98, 24.81], [0.03, 5.74, 25.73], [1.92, 6.11, 25.77], [0.03, 7.56, 26.53], [1.93, 8.06, 26.34], [1.85, 9.69, 27.16], [0.93, 2.51, 53.14], [0.94, 5.57, 53.15], [2.83, 6.6, 51.62], [2.83, 4.04, 50.68], [0.94, 6.59, 49.79], [0.94, 4.03, 48.85], [2.83, 5.07, 47.34], [2.83, 3.01, 47.32], [0.93, 6.47, 44.31], [0.94, 4.41, 44.32], [2.83, 5.44, 42.79], [2.83, 2.88, 41.87], [0.94, 5.44, 40.95], [0.94, 2.87, 40.03], [2.83, 3.91, 38.52], [2.83, 6.97, 38.5], [0.93, 5.31, 35.49], [0.94, 3.25, 35.49], [2.83, 4.28, 33.97], [2.8, 6.84, 33.04], [0.94, 4.27, 32.14], [0.88, 6.83, 31.21], [2.91, 2.71, 29.64], [2.76, 5.76, 29.75], [0.93, 7.63, 53.14], [0.94, 0.45, 53.15], [2.83, 1.48, 51.62], [2.83, 9.16, 50.68], [0.94, 1.47, 49.79], [0.94, 9.16, 48.85], [2.83, 10.19, 47.34], [2.83, 8.13, 47.32], [0.93, 1.35, 44.31], [0.94, 9.53, 44.32], [2.83, 0.32, 42.79], [2.83, 8.0, 41.87], [0.94, 0.31, 40.95], [0.94, 7.99, 40.03], [2.83, 9.03, 38.52], [2.83, 1.85, 38.5], [0.93, 0.19, 35.49], [0.94, 8.37, 35.49], [2.83, 9.4, 33.97], [2.86, 1.72, 33.04], [0.93, 9.39, 32.14], [0.98, 1.71, 31.21], [2.73, 7.82, 29.63], [2.9, 0.65, 29.75]], "relaxed_positions_A": [[3.78, 0.95, 7.33], [3.78, 2.56, 8.19], [1.89, 3.06, 7.96], [3.78, 4.52, 8.74], [1.88, 4.89, 8.75], [3.78, 1.63, 9.7], [1.89, 4.5, 10.79], [0.0, 1.14, 11.59], [1.89, 1.54, 11.72], [3.79, 3.02, 12.27], [1.89, 3.39, 12.42], [3.79, 0.11, 13.15], [1.89, 3.05, 14.32], [1.89, 4.9, 15.06], [1.89, 0.14, 15.2], [3.79, 1.62, 15.79], [1.89, 1.99, 15.93], [1.89, 3.83, 16.67], [1.89, 1.65, 17.84], [1.89, 3.5, 18.57], [3.79, 3.86, 18.72], [3.79, 0.22, 19.31], [1.89, 0.59, 19.45], [1.89, 2.43, 20.19], [1.89, 0.25, 21.36], [1.89, 2.1, 22.09], [3.78, 2.46, 22.22], [1.89, 3.94, 22.8], [3.78, 4.34, 22.92], [1.88, 0.99, 23.71], [3.76, 3.87, 24.82], [1.86, 0.64, 25.72], [3.76, 1.01, 25.77], [1.86, 2.46, 26.53], [3.76, 2.97, 26.36], [0.05, 4.59, 27.16], [1.89, 6.07, 7.33], [1.89, 7.68, 8.19], [3.78, 8.18, 7.96], [1.89, 9.64, 8.74], [3.78, 10.01, 8.75], [1.89, 6.75, 9.7], [3.78, 9.62, 10.79], [1.9, 6.26, 11.59], [0.0, 6.66, 11.72], [1.89, 8.14, 12.27], [3.79, 8.51, 12.42], [1.89, 5.23, 13.15], [3.79, 8.17, 14.32], [3.79, 10.02, 15.06], [3.79, 5.26, 15.2], [1.89, 6.74, 15.79], [3.79, 7.11, 15.93], [3.79, 8.95, 16.67], [3.79, 6.77, 17.84], [3.79, 8.62, 18.57], [1.89, 8.99, 18.72], [1.89, 5.34, 19.31], [3.79, 5.71, 19.45], [3.79, 7.55, 20.19], [3.79, 5.38, 21.36], [3.79, 7.22, 22.09], [1.9, 7.58, 22.22], [0.0, 9.06, 22.8], [1.9, 9.46, 22.92], [0.02, 6.11, 23.71], [1.92, 8.99, 24.82], [0.03, 5.76, 25.72], [1.92, 6.13, 25.77], [0.03, 7.58, 26.53], [1.92, 8.09, 26.36], [1.84, 9.72, 27.16], [0.93, 2.49, 53.16], [0.94, 5.55, 53.17], [2.83, 6.58, 51.64], [2.83, 4.02, 50.7], [0.93, 6.58, 49.81], [0.93, 4.02, 48.88], [2.82, 5.06, 47.36], [2.83, 2.99, 47.34], [0.93, 6.45, 44.34], [0.94, 4.39, 44.34], [2.83, 5.42, 42.81], [2.83, 2.86, 41.89], [0.93, 5.42, 40.98], [0.93, 2.86, 40.05], [2.82, 3.9, 38.54], [2.83, 6.95, 38.52], [0.93, 5.29, 35.52], [0.94, 3.23, 35.52], [2.83, 4.26, 33.99], [2.79, 6.83, 33.07], [0.93, 4.26, 32.15], [0.89, 6.82, 31.23], [2.92, 2.68, 29.63], [2.76, 5.73, 29.78], [0.93, 7.61, 53.16], [0.94, 0.43, 53.17], [2.83, 1.46, 51.64], [2.83, 9.14, 50.7], [0.93, 1.46, 49.81], [0.93, 9.14, 48.88], [2.82, 10.18, 47.36], [2.83, 8.12, 47.34], [0.93, 1.33, 44.34], [0.94, 9.51, 44.34], [2.83, 0.3, 42.81], [2.83, 7.98, 41.89], [0.93, 0.3, 40.98], [0.93, 7.98, 40.05], [2.82, 9.02, 38.54], [2.83, 1.83, 38.52], [0.93, 0.17, 35.52], [0.94, 8.35, 35.52], [2.83, 9.38, 33.99], [2.86, 1.71, 33.07], [0.93, 9.38, 32.15], [0.98, 1.7, 31.23], [2.73, 7.8, 29.62], [2.9, 0.61, 29.79]], "largest_force_eV_per_A": 0.027}, "run_times": ["structure search with the learned potential PET-MAD and D3 (120 atoms): 298 s on 16 vCPUs (Intel Xeon).", "r²SCAN+rVV10 potentials and edges of a bulk crystal in our DFT code, 2 runs (6 to 8 atoms): 7 to 8 s each on 16 vCPUs (AMD EPYC, Intel Xeon).", "HSE06 band edges of a bulk crystal in our DFT code, 2 runs (6 to 8 atoms): 8 to 9 s each on 16 vCPUs (AMD EPYC).", "r²SCAN+rVV10 relaxation of a slab in our DFT code, 3 runs (48 to 120 atoms): 42 to 112 s each on 16 vCPUs (AMD EPYC).", "r²SCAN+rVV10 single point of a slab in our DFT code, 3 runs (48 to 120 atoms): 12 to 86 s each on 16 vCPUs (AMD EPYC, Intel Xeon)."]}